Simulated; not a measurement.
{"material": "Pnma TiSi(110) on P6₃/mmc K₃Sb(10-11)", "family": "metals on semiconductors and insulators", "design": {"substrate": "K3Sb", "film": "TiSi", "fit": 1}, "method": "One abrupt interface between two stoichiometric slabs in vacuum, at 0 K, with the film strained to the substrate. Indices are on the axes of each space group's standard setting. Each crystal was relaxed beforehand in r²SCAN+rVV10 in VASP. The learned potential PET-MAD ranked its faces and endings, and with D3 chose the arrangement, and but for magnetic metals and some other magnets set the film's thinning and inner displacements and each slab's far face, which DFT holds as they are. r²SCAN+rVV10 in our DFT code (PAW, 480 eV, dipole correction) relaxed up to 6 Å on each side of the interface, and the same atoms of each slab alone, for up to three pairs of endings. The values are those of the pair with the highest work of separation less the cost of its two cuts, which is the potential's less what the bare slabs gain in DFT. Band edges are those of the unstrained bulk crystals in HSE06, plus any spin–orbit shift from r²SCAN in VASP, lined up by the atoms' potentials in each slab's middle, and followed to the interface along any field there.", "check_against_measurements": {"summary": "The barriers were compared with published measurements on 249 pairs, whatever face was measured and with a pair's two barriers related by its measured gap, and were 0.45 eV off for electrons and 0.53 for holes (root mean square), with the largest misses on wide gaps. Their differences between two substrates under one metal beat predicting none, though for electrons only narrowly without the gaps of over 5 eV, but those between two metals on one substrate didn't: they were 0.44 eV off against 0.38, though 70% of those measured at 0.2 eV or more had the right sign. The works were compared with those of 62 pairs, mostly from liquid drops on ceramics or glass and then raised by 28% (the median by which the solid metals' calculated surface energies exceed their liquids' measured surface tensions), and were 0.76 J/m² too high on average, most of all on nitrides, SiC and diamond, and their differences were worse than predicting none (1.04 against 0.54 J/m²). The dipole is unchecked. Where two metals' barriers were calculated to differ by 0.65 eV or more, the measured difference was typically a third of that, so a ranking of metals is the calculation's, and may not hold in real contacts. The 25 electron barriers that were calculated at 0.6 eV or less, with 1.5 eV or more for holes, were 0.5 eV too low on average. About a fifth of the library was added after this comparison: most of its magnets, ordered alloys and semimetals, every crystal of over 24 atoms, and those with Pr, Nd or a noble gas. Eleven electron barriers with those metals, seven of them Cr's, were then 0.77 eV off, or 0.43 without Cr on BN, which was 2.2 eV too low. Three more were stopped unfinished.", "properties": {"electron barrier": {"bar": "missed, with an error in a change of substrate of 0.63 eV, against a bar of 0.40 and 1.31 for predicting no change", "least_change_taken_as_resolved": "0.65 eV"}, "hole barrier": {"bar": "missed, with an error in a change of substrate of 0.80 eV, against a bar of 0.40 and 1.71 for predicting no change", "least_change_taken_as_resolved": "0.8 eV"}}, "failed": {"a barrier's change between two metals on one substrate": "an error of 0.44 eV, against a bar of 0.40 and 0.38 for predicting no change", "work of separation": "an error in a change of 1.04 J/m², against a bar of 0.45 and 0.54 for predicting no change"}}, "known_limit": "Against measurements of liquid metals on crystals with a gap, this method's works of separation did worse than predicting no change. They are those of ideal, clean faces, and can be many times the measured ones, above all on diamond, SiC and nitrides.", "warnings": ["Nothing tests how far the two crystals would react in time, or whether this interface could be grown. Other faces, endings or oxygen contents can give very different values."], "caution": "Some of these results are doubtful; see the notes after them.", "substrate": {"formula": "K3Sb", "space_group": "P6_3/mmc", "lattice_lengths_A": [6.03, 6.03, 10.693], "face": "(10-11)", "cells_in_the_ending": 1, "outer_planes_before_relaxing": "K, K₂ at 0.8 Å, Sb at 1.6 Å, Sb at 2.3 Å", "on_the_relaxed_bare_face": "each element's outermost atom lies at a depth of 0.0 Å for K and 1.4 Å for Sb", "hse06_gap_eV": 0.87, "r2scan_rvv10_gap_without_spin_orbit_coupling_eV": 0.79, "spin_orbit_coupling_included": true, "bare_ionisation_energy_eV": 2.5, "bare_electron_affinity_eV": 1.64}, "film": {"formula": "TiSi", "space_group": "Pnma", "lattice_lengths_A": [6.5, 3.627, 4.988], "face": "(110)", "cells_in_the_ending": 1, "outer_planes_before_relaxing": "Ti, Si₂ at 0.6 Å, Ti at 1.1 Å, Ti at 1.6 Å", "on_the_relaxed_bare_face": "each element's outermost atom lies at a depth of 0.0 Å for Ti and 0.1 Å for Si", "note": "The lattice lengths are the unstrained crystal's, and the bare levels the strained film's.", "bare_work_function_eV": 4.06}, "fit": "4 cells of TiSi(110) on 2 of K₃Sb(10-11), with [1-1-2] along [1-210], in 143.5 Å² and 208 atoms; the film is strained by +0.6% and −3.9% in the plane and +1.1% along its normal", "values": {"electron_barrier_eV": -0.15, "hole_barrier_eV": 1.02, "work_of_separation_J_per_m2": 0.82, "shortest_distance_across_A": 2.78, "interface_dipole_eV": 2.58}, "standard_errors": {"electron_barrier_eV": 0.2, "hole_barrier_eV": 0.2, "interface_dipole_eV": 0.2}, "definitions": {"electron_barrier_eV": "The substrate's conduction edge less the Fermi level.", "hole_barrier_eV": "The Fermi level less the substrate's valence edge.", "work_of_separation_J_per_m2": "The energy to part the interface into two relaxed slabs, with the film still strained.", "shortest_distance_across_A": "The shortest distance between an atom of the substrate and one of the film.", "interface_dipole_eV": "How far joining raises the film's levels against the substrate's, from where a common vacuum level puts them.", "standard_errors": "Rough allowances for tied endings, a field in a slab, charge in r²SCAN's bands or a semimetal's gap on the k-mesh. They aren't statistical, and leave out the method's own error."}, "search": ["the learned potential PET-MAD, with D3's dispersion, relaxed 32 placings of 2 pairs of endings, and has a work of separation of 0.93 J/m² for this one", "K₃Sb ends, before relaxing and in one cell of its face, in K, K₂ at 0.8 Å, Sb at 1.6 Å, Sb at 2.3 Å", "TiSi ends, before relaxing and in one cell of its face, in Ti, Si₂ at 0.6 Å, Ti at 1.1 Å, Ti at 1.6 Å"], "other_endings": ["in the same DFT with TiSi ending in Si, Ti at 0.4 Å, Ti at 0.9 Å, Si₂ at 1.4 Å (the cut goes through a plane of Si₂, and leaves it partly filled, with Si), which ranks 0.08 J/m² behind: electron barrier −0.21 eV, hole barrier 1.08 eV, dipole +2.94 eV and work of separation 0.79 J/m², with a bare work function of 4.37 eV for TiSi and Si–Sb nearest across (its joined cell's furthest atom, of K, moved 2.08 Å; less sure, for charge in r²SCAN's own bands, a negative barrier and a rearranged joined cell)"], "bonding": "shortest distance across 2.78 Å (Ti–Sb, the film's atom first); contacts within 1.17 times their covalent radii and 0.7 Å of both atoms' shortest: Ti–Sb 2.1 per nm² at 2.78–3.09 Å, Si–Sb 0.7 per nm² at 2.83 Å, Si–K 9.1 per nm² at 3.02–3.58 Å, Ti–K 9.1 per nm² at 3.33–4.23 Å", "structure": {"cell_A": [[-12.06, 0.0, 0.0], [-3.015, -11.9, 0.0], [0.0, 0.0, 50.4]], "symbols": "K K K Sb Sb K K K K K K Sb Sb K K K K K K Sb Sb K K K K K K Sb Sb K K K K K K Sb Sb K K K K K K Sb Sb K K K K K K Sb Sb K K K K K K Sb Sb K K K K K K Sb Sb K K K K K K Sb Sb K K K Ti Si Si Ti Ti Si Si Ti Ti Si Si Ti Ti Si Si Ti Ti Si Si Ti Ti Si Si Ti Ti Si Si Ti Ti Si Si Ti Ti Si Si Ti Ti Si Si Ti Ti Si Si Ti Ti Si Si Ti Ti Si Si Ti Ti Si Si Ti Ti Si Si Ti Ti Si Si Ti Ti Si Si Ti Ti Si Si Ti Ti Si Si Ti Ti Si Si Ti Ti Si Si Ti Ti Si Si Ti Ti Si Si Ti Ti Si Si Ti Ti Si Si Ti Ti Si Si Ti Ti Si Si Ti Ti Si Si Ti Ti Si Si Ti Ti Si Si Ti Ti Si Si Ti Ti Si Si Ti", "substrate_atoms": 80, "positions_from_the_learned_potential_A": [[-9.06, -4.56, 7.51], [-6.03, -1.15, 7.72], [-6.03, -9.37, 7.86], [-9.05, -7.63, 8.94], [-9.05, -1.27, 9.44], [-9.05, -10.66, 10.49], [-6.03, -6.55, 10.22], [-9.04, -4.41, 11.26], [-6.03, -2.09, 11.77], [-6.03, -11.57, 12.68], [-9.05, -7.61, 12.69], [-6.03, -5.24, 13.47], [-9.05, -10.81, 14.25], [-6.03, -8.44, 15.03], [-9.05, -4.47, 15.03], [-6.03, -2.1, 15.81], [-6.03, -11.65, 16.6], [-9.05, -9.28, 17.38], [-6.03, -5.31, 17.38], [-9.05, -2.95, 18.16], [-6.03, -8.51, 18.94], [-9.05, -6.15, 19.72], [-6.03, -2.18, 19.72], [-6.03, -11.71, 20.5], [-9.05, -9.35, 21.29], [-6.03, -6.99, 22.07], [-9.05, -3.02, 22.07], [-6.03, -0.65, 22.85], [-9.05, -6.22, 23.63], [-6.03, -3.85, 24.41], [-6.03, -11.79, 24.42], [-8.78, -9.46, 24.91], [-6.08, -6.94, 25.59], [-9.07, -5.34, 28.2], [-6.18, -0.83, 26.58], [-6.06, -10.03, 27.1], [-5.85, -3.86, 28.49], [-8.92, -1.98, 29.0], [-9.07, -9.55, 28.62], [-5.6, -7.23, 28.88], [-3.03, -4.56, 7.51], [-12.06, -1.15, 7.72], [-12.06, -9.37, 7.86], [-3.02, -7.63, 8.94], [-3.02, -1.27, 9.44], [-3.02, -10.66, 10.49], [-12.06, -6.55, 10.22], [-3.01, -4.41, 11.26], [-12.06, -2.09, 11.77], [-12.06, -11.57, 12.68], [-3.02, -7.61, 12.69], [-12.06, -5.24, 13.47], [-3.02, -10.81, 14.25], [-12.06, -8.44, 15.03], [-3.02, -4.47, 15.03], [-12.06, -2.1, 15.81], [-12.06, -11.65, 16.6], [-3.02, -9.28, 17.38], [-12.06, -5.31, 17.38], [-3.02, -2.95, 18.16], [-12.06, -8.51, 18.94], [-3.02, -6.15, 19.72], [-12.06, -2.18, 19.72], [-12.06, -11.71, 20.5], [-3.02, -9.35, 21.29], [-12.06, -6.99, 22.07], [-3.02, -3.02, 22.07], [-12.06, -0.65, 22.85], [-3.02, -6.22, 23.63], [-12.06, -3.85, 24.41], [-12.06, -11.79, 24.42], [-3.13, -9.48, 25.16], [-11.97, -7.43, 25.57], [-2.88, -4.49, 27.07], [-0.21, -0.48, 27.35], [-12.27, -10.39, 27.88], [-12.19, -3.59, 28.99], [-4.11, -0.36, 29.39], [-3.37, -9.32, 29.31], [-12.61, -6.96, 29.16], [-11.33, -5.43, 42.89], [-8.9, -4.66, 42.77], [-8.4, -9.51, 42.58], [-10.46, -2.7, 41.89], [-10.54, -8.51, 41.46], [-8.15, -7.59, 41.25], [-11.96, -6.53, 40.8], [-9.64, -5.71, 40.38], [-12.42, -4.14, 39.97], [-10.12, -3.34, 39.48], [-9.39, -8.17, 39.25], [-6.98, -7.27, 38.82], [-11.55, -7.15, 38.35], [-9.13, -6.24, 37.92], [-12.97, -5.15, 37.67], [-10.66, -4.33, 37.22], [-8.93, -8.73, 36.78], [-6.62, -7.92, 36.36], [-10.47, -6.81, 36.07], [-8.04, -5.89, 35.68], [-12.6, -5.79, 35.16], [-10.2, -4.88, 34.76], [-9.51, -9.71, 34.52], [-7.18, -8.91, 34.05], [-9.96, -7.36, 33.63], [-7.63, -6.49, 33.29], [-11.42, -5.48, 32.74], [-9.02, -4.53, 32.58], [-9.11, -10.3, 32.15], [-11.02, -3.57, 31.38], [-10.66, -8.34, 31.22], [-8.28, -7.56, 31.25], [-7.56, -2.46, 42.89], [-5.13, -1.69, 42.77], [-4.64, -6.54, 42.58], [-9.7, -11.63, 41.89], [-6.77, -5.54, 41.46], [-4.38, -4.62, 41.25], [-8.19, -3.56, 40.8], [-5.87, -2.73, 40.38], [-8.66, -1.16, 39.97], [-6.35, -0.37, 39.48], [-5.62, -5.2, 39.25], [-3.22, -4.3, 38.82], [-7.79, -4.18, 38.35], [-5.36, -3.27, 37.92], [-9.2, -2.17, 37.67], [-6.89, -1.35, 37.22], [-5.16, -5.75, 36.78], [-2.85, -4.95, 36.33], [-6.69, -3.83, 36.06], [-4.25, -2.93, 35.63], [-8.83, -2.79, 35.17], [-6.42, -1.89, 34.76], [-5.7, -6.72, 34.55], [-3.4, -5.95, 34.0], [-6.18, -4.36, 33.59], [-3.86, -3.58, 33.17], [-7.64, -2.46, 32.73], [-5.25, -1.55, 32.58], [-5.41, -7.32, 32.17], [-7.37, -0.49, 31.45], [-6.97, -5.36, 31.23], [-4.56, -4.49, 30.91], [-6.81, -11.38, 42.89], [-4.38, -10.61, 42.77], [-12.93, -3.56, 42.58], [-5.94, -8.65, 41.89], [-3.0, -2.56, 41.46], [-0.62, -1.64, 41.25], [-4.42, -0.58, 40.8], [-5.12, -11.66, 40.38], [-7.9, -10.09, 39.97], [-5.6, -9.29, 39.48], [-1.85, -2.22, 39.25], [-11.51, -1.32, 38.82], [-4.02, -1.2, 38.35], [-1.59, -0.29, 37.92], [-8.45, -11.1, 37.67], [-6.14, -10.28, 37.22], [-1.39, -2.78, 36.78], [-11.14, -1.98, 36.34], [-2.92, -0.86, 36.07], [-3.51, -11.86, 35.65], [-8.08, -11.72, 35.18], [-5.66, -10.82, 34.75], [-1.93, -3.78, 34.49], [-11.68, -2.98, 34.0], [-2.42, -1.4, 33.62], [-12.16, -0.59, 33.18], [-6.91, -11.38, 32.77], [-4.51, -10.49, 32.53], [-1.55, -4.4, 32.03], [-6.65, -9.44, 31.41], [-3.07, -2.43, 31.3], [-0.65, -1.76, 31.05], [-3.04, -8.41, 42.89], [-12.67, -7.64, 42.77], [-9.16, -0.59, 42.58], [-2.17, -5.68, 41.89], [-14.31, -11.49, 41.46], [-11.92, -10.57, 41.25], [-3.67, -9.51, 40.8], [-13.41, -8.68, 40.38], [-4.13, -7.11, 39.97], [-1.83, -6.32, 39.48], [-13.16, -11.15, 39.25], [-10.75, -10.25, 38.82], [-3.26, -10.13, 38.35], [-12.9, -9.22, 37.92], [-4.68, -8.12, 37.67], [-2.37, -7.3, 37.22], [-12.7, -11.7, 36.78], [-10.39, -10.89, 36.35], [-14.23, -9.79, 36.06], [-11.81, -8.88, 35.62], [-4.32, -8.75, 35.18], [-13.98, -7.85, 34.74], [-10.24, -0.77, 34.53], [-10.94, -11.89, 34.03], [-13.75, -10.32, 33.57], [-11.43, -9.53, 33.12], [-3.19, -8.4, 32.75], [-12.85, -7.51, 32.54], [-9.84, -1.42, 32.18], [-2.97, -6.45, 31.37], [-14.38, -11.48, 31.21], [-12.0, -10.57, 30.83]], "relaxed_positions_A": [[-9.06, -4.56, 7.51], [-6.03, -1.15, 7.72], [-6.03, -9.37, 7.86], [-9.05, -7.63, 8.94], [-9.05, -1.27, 9.44], [-9.05, -10.66, 10.49], [-6.03, -6.55, 10.22], [-9.04, -4.41, 11.26], [-6.03, -2.09, 11.77], [-6.03, -11.57, 12.68], [-9.05, -7.61, 12.69], [-6.03, -5.24, 13.47], [-9.05, -10.81, 14.25], [-6.03, -8.44, 15.03], [-9.05, -4.47, 15.03], [-6.03, -2.1, 15.81], [-6.03, -11.65, 16.6], [-9.05, -9.28, 17.38], [-6.03, -5.31, 17.38], [-9.05, -2.95, 18.16], [-6.03, -8.51, 18.94], [-9.05, -6.15, 19.72], [-6.03, -2.18, 19.72], [-6.03, -11.71, 20.5], [-9.05, -9.35, 21.29], [-6.03, -6.99, 22.07], [-9.05, -3.02, 22.07], [-6.03, -0.65, 22.85], [-9.05, -6.22, 23.63], [-6.03, -3.85, 24.41], [-6.03, -11.79, 24.42], [-8.85, -9.44, 24.94], [-6.12, -6.88, 25.62], [-9.08, -5.21, 28.42], [-6.15, -0.79, 26.62], [-6.08, -9.96, 27.04], [-5.84, -3.8, 28.46], [-8.97, -1.85, 28.97], [-9.09, -9.55, 28.65], [-5.59, -7.18, 28.87], [-3.03, -4.56, 7.51], [-12.06, -1.15, 7.72], [-12.06, -9.37, 7.86], [-3.02, -7.63, 8.94], [-3.02, -1.27, 9.44], [-3.02, -10.66, 10.49], [-12.06, -6.55, 10.22], [-3.01, -4.41, 11.26], [-12.06, -2.09, 11.77], [-12.06, -11.57, 12.68], [-3.02, -7.61, 12.69], [-12.06, -5.24, 13.47], [-3.02, -10.81, 14.25], [-12.06, -8.44, 15.03], [-3.02, -4.47, 15.03], [-12.06, -2.1, 15.81], [-12.06, -11.65, 16.6], [-3.02, -9.28, 17.38], [-12.06, -5.31, 17.38], [-3.02, -2.95, 18.16], [-12.06, -8.51, 18.94], [-3.02, -6.15, 19.72], [-12.06, -2.18, 19.72], [-12.06, -11.71, 20.5], [-3.02, -9.35, 21.29], [-12.06, -6.99, 22.07], [-3.02, -3.02, 22.07], [-12.06, -0.65, 22.85], [-3.02, -6.22, 23.63], [-12.06, -3.85, 24.41], [-12.06, -11.79, 24.42], [-3.12, -9.45, 25.15], [-11.98, -7.36, 25.63], [-2.89, -4.4, 27.03], [-0.2, -0.38, 27.32], [-12.27, -10.3, 27.78], [-12.18, -3.47, 28.84], [-4.0, -0.33, 29.39], [-3.32, -9.27, 29.32], [-12.53, -6.86, 29.19], [-11.32, -5.47, 42.95], [-8.89, -4.71, 42.83], [-8.4, -9.56, 42.63], [-10.45, -2.74, 41.94], [-10.53, -8.55, 41.52], [-8.14, -7.63, 41.31], [-11.95, -6.58, 40.85], [-9.63, -5.75, 40.44], [-12.42, -4.18, 40.03], [-10.11, -3.38, 39.54], [-9.38, -8.21, 39.3], [-6.98, -7.31, 38.88], [-11.55, -7.2, 38.4], [-9.12, -6.28, 37.98], [-12.96, -5.19, 37.72], [-10.65, -4.37, 37.27], [-8.92, -8.77, 36.84], [-6.61, -7.96, 36.4], [-10.46, -6.85, 36.12], [-8.03, -5.93, 35.72], [-12.6, -5.82, 35.21], [-10.2, -4.92, 34.79], [-9.51, -9.73, 34.56], [-7.17, -8.93, 34.07], [-9.96, -7.38, 33.65], [-7.63, -6.51, 33.31], [-11.42, -5.48, 32.75], [-9.02, -4.54, 32.6], [-9.12, -10.3, 32.16], [-11.02, -3.58, 31.42], [-10.65, -8.35, 31.26], [-8.26, -7.61, 31.27], [-7.55, -2.5, 42.95], [-5.12, -1.73, 42.83], [-4.63, -6.58, 42.63], [-9.7, -11.67, 41.94], [-6.76, -5.58, 41.52], [-4.38, -4.66, 41.31], [-8.18, -3.6, 40.85], [-5.86, -2.77, 40.44], [-8.65, -1.21, 40.03], [-6.34, -0.41, 39.54], [-5.61, -5.24, 39.3], [-3.21, -4.34, 38.88], [-7.78, -4.22, 38.4], [-5.35, -3.31, 37.98], [-9.19, -2.21, 37.72], [-6.88, -1.39, 37.27], [-5.15, -5.79, 36.84], [-2.83, -4.99, 36.38], [-6.69, -3.86, 36.11], [-4.25, -2.97, 35.66], [-8.83, -2.83, 35.22], [-6.42, -1.93, 34.78], [-5.71, -6.74, 34.59], [-3.4, -5.96, 34.04], [-6.19, -4.37, 33.62], [-3.85, -3.6, 33.2], [-7.64, -2.47, 32.75], [-5.24, -1.57, 32.59], [-5.4, -7.32, 32.19], [-7.36, -0.49, 31.47], [-6.95, -5.4, 31.25], [-4.57, -4.48, 30.92], [-6.8, -11.42, 42.95], [-4.37, -10.66, 42.83], [-12.92, -3.61, 42.63], [-5.93, -8.69, 41.94], [-2.99, -2.6, 41.52], [-0.61, -1.68, 41.31], [-4.41, -0.63, 40.85], [-5.11, -11.7, 40.44], [-7.89, -10.13, 40.03], [-5.59, -9.33, 39.54], [-1.85, -2.26, 39.3], [-11.5, -1.36, 38.88], [-4.01, -1.25, 38.4], [-1.58, -0.33, 37.98], [-8.44, -11.14, 37.72], [-6.13, -10.32, 37.27], [-1.39, -2.82, 36.84], [-11.13, -2.02, 36.38], [-2.93, -0.89, 36.12], [-3.51, -11.9, 35.67], [-8.08, -11.75, 35.22], [-5.66, -10.85, 34.79], [-1.93, -3.79, 34.53], [-11.67, -3.0, 34.04], [-2.42, -1.4, 33.65], [-12.16, -0.63, 33.18], [-6.92, -11.38, 32.79], [-4.5, -10.5, 32.58], [-1.56, -4.39, 32.08], [-6.61, -9.46, 31.43], [-3.06, -2.44, 31.33], [-0.63, -1.79, 31.0], [-3.03, -8.45, 42.95], [-12.66, -7.68, 42.83], [-9.15, -0.63, 42.63], [-2.16, -5.72, 41.94], [-14.3, -11.53, 41.52], [-11.91, -10.61, 41.31], [-3.66, -9.55, 40.85], [-13.4, -8.72, 40.44], [-4.12, -7.16, 40.03], [-1.82, -6.36, 39.54], [-13.15, -11.19, 39.3], [-10.74, -10.29, 38.88], [-3.25, -10.17, 38.4], [-12.89, -9.26, 37.98], [-4.67, -8.16, 37.72], [-2.36, -7.34, 37.27], [-12.69, -11.74, 36.84], [-10.38, -10.94, 36.4], [-14.23, -9.82, 36.11], [-11.81, -8.92, 35.66], [-4.32, -8.78, 35.22], [-13.97, -7.89, 34.78], [-10.25, -0.79, 34.57], [-10.94, -11.91, 34.07], [-13.76, -10.33, 33.6], [-11.43, -9.55, 33.17], [-3.18, -8.4, 32.77], [-12.83, -7.52, 32.58], [-9.85, -1.43, 32.19], [-2.95, -6.44, 31.4], [-14.37, -11.47, 31.22], [-12.0, -10.56, 30.84]], "largest_force_eV_per_A": 0.03}, "notes_on_the_results": {"warnings": ["The Fermi level has reached r²SCAN's own conduction band, whose carriers hold it back, so the barriers are less sure. The edges are read just behind the relaxed atoms.", "A negative barrier's size isn't reliable, since the edges were corrected after the charge had settled, and the k-mesh misses the band's extremum. It means that there is little or no barrier, and that the other is about the gap.", "The joined cell has rearranged, moving an atom of K in K₃Sb by 1.7 Å, and another search could end elsewhere."]}, "run_times": ["structure search with the learned potential PET-MAD and D3 (208 atoms): 438 s on 16 vCPUs (AMD EPYC).", "r²SCAN+rVV10 potentials and edges of a bulk crystal in our DFT code (8 atoms): 6 s on 16 vCPUs (AMD EPYC).", "HSE06 band edges of a bulk crystal in our DFT code (8 atoms): 23 s on 16 vCPUs (Intel Xeon).", "r²SCAN+rVV10 relaxation of a slab in our DFT code, 5 runs (80 to 208 atoms): 55 to 928 s each on 16 vCPUs (AMD EPYC).", "r²SCAN+rVV10 single point of a slab in our DFT code, 2 runs (208 atoms): 379 to 694 s each on 60 vCPUs (Intel Xeon).", "r²SCAN+rVV10 single point of a slab in our DFT code, 3 runs (80 to 128 atoms): 182 to 220 s each on 16 vCPUs (AMD EPYC)."]}